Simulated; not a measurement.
{"material": "Pbcn ZnTa₂O₆(010) on Pmc2₁ ScAlN₂(110) [wurtzite (10-10)]", "family": "junctions of semiconductors and insulators", "design": {"substrate": "ScAlN2", "film": "ZnTa2O6", "fit": 1}, "method": "Our DFT code. r²SCAN+rVV10 with PAW at 480 eV and a dipole correction, on two stoichiometric slabs that meet at one interface, in vacuum. A metal's slab is about 12 Å thick, and another's about 18 to 22 Å, or less in the densest crystals. The learned potential PET-MAD, with D3, thins the strained film, relaxes each slab's far face, and searches the placings of a few stored endings. It moves a magnetic metal, and some other magnets, only as a whole, and those thin as a usual metal does. For up to three pairs of endings, DFT then relaxes up to 6 Å on each side of the interface, with the rest of the film rigid, and the same atoms of each slab alone. The values are those of the pair with the highest work of separation less the cost of its two cuts, which is the potential's less what the bare slabs gain in DFT. Band edges are the unstrained bulk crystals' in HSE06, plus spin–orbit shifts from r²SCAN in VASP where an element is as heavy as Cu (in a magnet, only with Se, Br, Te or I). They are lined up by the atoms' potentials in each slab's middle, and followed to the interface along any field there. Where a metal's carriers enter r²SCAN's own bands, they are read just behind the relaxed atoms. The crystals were relaxed once beforehand in VASP's r²SCAN+rVV10, and PET-MAD ranked their faces.", "check_against_measurements": {"summary": "The valence offsets were compared with published measurements on 103 pairs, whatever face was measured, and the conduction offsets on 40, many of them derived from measured gaps. They were 0.91 and 0.93 eV off (root mean square). Half of the valence offsets were within 0.38 eV, but 19 missed by over 1 eV, and the worst by 3.9 eV. Sorted afterwards, those with a face that is said to be made neutral by a partly filled plane, or with a warning of a field, did no better than predicting no change, and those with a gap of over 6 eV were about 1.2 eV off. The work and the dipole are unchecked. About a fifth of the library was added after this comparison: most of its magnets, ordered alloys and semimetals, every crystal of over 24 atoms, and those with Pr, Nd or a noble gas.", "properties": {"valence offset": {"bar": "missed, with a mean error in a change of 0.92 eV, against a bar of 0.35 and 1.76 for predicting no change", "least_change_taken_as_resolved": "0.95 eV"}, "conduction offset": {"bar": "missed, with a mean error in a change of 0.70 eV, against a bar of 0.35 and 1.42 for predicting no change", "least_change_taken_as_resolved": "0.95 eV"}}}, "no_result": "The band edges of bulk ZnTa₂O₆ couldn't be calculated, so no DFT was run on the interface. The electrons did not reach self-consistency.", "run_times": ["r²SCAN+rVV10 potentials and edges of a bulk crystal in our DFT code, 2 runs (8 to 36 atoms): 4 to 16 s each on 16 vCPUs (AMD EPYC, Intel Xeon).", "HSE06 band edges of a bulk crystal in our DFT code (8 atoms): 5 s on 16 vCPUs (AMD EPYC).", "HSE06 band edges of a bulk crystal in our DFT code (36 atoms): 21 s on 60 vCPUs (AMD EPYC).", "a step, with no result: 999 s on 16 vCPUs (AMD EPYC).", "structure search with the learned potential PET-MAD and D3 (274 atoms): 567 s on 16 vCPUs (Intel Xeon)."]}